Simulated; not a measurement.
{"formula": "CaSb2O4", "space_group": "P4_2/mbc", "property": "elastic stiffness", "method": {"name": "r²SCAN, from the stresses under strains of about 1% with the atoms relaxed, at 0 K", "program": "dft", "known_error": "In our tests of r²SCAN on semiconductors and insulators without moments, the bulk modulus was typically 6% from the measured one (167 crystals), and the shear modulus 4%, mostly too high (57)."}, "notes": ["The constants are the independent ones, in Voigt's notation, with x along a and y in the plane of a and b.", "The first three moduli are a polycrystal's, as Hill's means of Reuss's and Voigt's bounds, and they give the sound speeds and the Debye temperature. The hydrostatic bulk modulus is a single crystal's, in the limit of zero pressure. The minimum conductivity is Cahill's estimate of what vibrations alone would carry in the same solid fully disordered, at high temperature, and isn't the crystal's.", "An elastically stable crystal can still have unstable vibrations.", "The values leave out spin–orbit coupling.", "The remaining notes are on the crystal's structure and ground state.", "The gap in r²SCAN is typically 20 to 30% too narrow, by our tests."], "caution": "Some of these results are doubtful; see the notes after them.", "values": {"bulk_modulus_GPa": 40.1, "shear_modulus_GPa": 14.6, "young_modulus_GPa": 39.0, "poisson_ratio": 0.34, "elastically_stable": true, "elastic_constants_GPa": {"C11": 48.4, "C12": 45.9, "C13": 19.5, "C33": 96.4, "C44": 19.0, "C66": 46.0}, "density_g_per_cm3": 4.4, "hydrostatic_bulk_modulus_GPa": 39.8, "bulk_modulus_bounds_GPa": [39.8, 40.3], "shear_modulus_bounds_GPa": [5.2, 24.0], "universal_anisotropy_index": 18, "bulk_over_shear_modulus": 2.74, "young_moduli_along_x_y_z_GPa": [4.9, 4.9, 88.3], "linear_compressibilities_along_x_y_z_per_TPa": [9.23, 9.23, 6.64], "longitudinal_sound_speed_km_per_s": 3.68, "transverse_sound_speed_km_per_s": 1.82, "mean_sound_speed_km_per_s": 2.04, "debye_temperature_K": 229, "minimum_lattice_thermal_conductivity_W_per_m_K": 0.58}, "structure": {"cell": {"a": 9.166, "c": 6.24}, "sites": [["Ca", "4d", 0, 0.5, 0.25], ["Sb", "8h", 0.1752, 0.184, 0], ["O", "8g", 0.1832, 0.6832, 0.25], ["O", "8h", 0.1449, 0.3906, 0]], "relaxed_in": "r²SCAN", "starting_structure": "a guess, made by putting other elements into another crystal's structure, and relaxing or resizing it with learned potentials"}, "ground_state": {"method": "r²SCAN", "program": "dft", "energy_above_hull_meV_per_atom": 52, "magnetic_order": "none"}, "notes_on_the_results": {"notes": ["The crystal is so anisotropic that its polycrystal's shear modulus, and what follows from that, is only a rough guide.", "The remaining notes are on the crystal's structure and ground state.", "Another structure of this formula, one built by analogy with a form of SrBi₂O₄, in space group C2/m, lies 50 meV per atom below the crystal."]}, "run_times": {"this_property": ["r²SCAN relaxation in a fixed cell for the elastic constants, 5 runs (28 atoms, 54 k-points): from 15 s (5 steps) to 48 s (4 steps) on 16 vCPUs, summing to 2.6 min."]}}